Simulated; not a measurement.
{"material": "I4/mmm ZrAl₃(001) on Fd-3m Co₃O₄(100)", "family": "metals on semiconductors and insulators", "design": {"substrate": "Co3O4", "film": "ZrAl3", "fit": 1}, "method": "One abrupt interface between two stoichiometric slabs in vacuum, at 0 K, with the film strained to the substrate. Indices are on the axes of each space group's standard setting. Each crystal was relaxed beforehand in r²SCAN+rVV10 in VASP. The learned potential PET-MAD ranked its faces and endings, and with D3 chose the arrangement, and but for magnetic metals and some other magnets set the film's thinning and inner displacements and each slab's far face, which DFT holds as they are. r²SCAN+rVV10 in our DFT code (PAW, 480 eV, dipole correction) relaxed up to 6 Å on each side of the interface, and the same atoms of each slab alone, for up to three pairs of endings. The values are those of the pair with the highest work of separation less the cost of its two cuts, which is the potential's less what the bare slabs gain in DFT. Band edges are those of the unstrained bulk crystals in HSE06, plus any spin–orbit shift from r²SCAN in VASP, lined up by the atoms' potentials in each slab's middle, and followed to the interface along any field there.", "check_against_measurements": {"summary": "The barriers were compared with published measurements on 249 pairs, whatever face was measured and with a pair's two barriers related by its measured gap, and were 0.45 eV off for electrons and 0.53 for holes (root mean square), with the largest misses on wide gaps. Their differences between two substrates under one metal beat predicting none, though for electrons only narrowly without the gaps of over 5 eV, but those between two metals on one substrate didn't: they were 0.44 eV off against 0.38, though 70% of those measured at 0.2 eV or more had the right sign. The works were compared with those of 62 pairs, mostly from liquid drops on ceramics or glass and then raised by 28% (the median by which the solid metals' calculated surface energies exceed their liquids' measured surface tensions), and were 0.76 J/m² too high on average, most of all on nitrides, SiC and diamond, and their differences were worse than predicting none (1.04 against 0.54 J/m²). The dipole is unchecked. Where two metals' barriers were calculated to differ by 0.65 eV or more, the measured difference was typically a third of that, so a ranking of metals is the calculation's, and may not hold in real contacts. The 25 electron barriers that were calculated at 0.6 eV or less, with 1.5 eV or more for holes, were 0.5 eV too low on average. About a fifth of the library was added after this comparison: most of its magnets, ordered alloys and semimetals, every crystal of over 24 atoms, and those with Pr, Nd or a noble gas. Eleven electron barriers with those metals, seven of them Cr's, were then 0.77 eV off, or 0.43 without Cr on BN, which was 2.2 eV too low. Three more were stopped unfinished.", "properties": {"electron barrier": {"bar": "missed, with an error in a change of substrate of 0.63 eV, against a bar of 0.40 and 1.31 for predicting no change", "least_change_taken_as_resolved": "0.65 eV"}, "hole barrier": {"bar": "missed, with an error in a change of substrate of 0.80 eV, against a bar of 0.40 and 1.71 for predicting no change", "least_change_taken_as_resolved": "0.8 eV"}}, "failed": {"a barrier's change between two metals on one substrate": "an error of 0.44 eV, against a bar of 0.40 and 0.38 for predicting no change", "work of separation": "an error in a change of 1.04 J/m², against a bar of 0.45 and 0.54 for predicting no change"}}, "known_limit": "Against measurements of liquid metals on crystals with a gap, this method's works of separation did worse than predicting no change. They are those of ideal, clean faces, and can be many times the measured ones, above all on diamond, SiC and nitrides. Our DFT code often warns that a k-mesh, which is shifted off Γ, lacks the crystal's symmetry. For 107 bulk crystals with that warning, the HSE06 gaps were within 0.1 eV of VASP's. Its effect on the slabs is untested.", "warnings": ["HSE06 can miss a magnet's gap by over 1 eV. It makes those of iron(III)'s and chromium(III)'s oxides too wide, and those of manganese(II)'s compounds too narrow.", "Nothing tests how far the two crystals would react in time, or whether this interface could be grown. Other faces, endings or oxygen contents can give very different values."], "caution": "Some of these results are doubtful; see the notes after them.", "substrate": {"formula": "Co3O4", "space_group": "Fd-3m", "lattice_lengths_A": [8.024, 8.024, 8.024], "face": "(100)", "cells_in_the_ending": 1, "outer_planes_before_relaxing": "CoO₂, Co at 1.1 Å, Co₂O₄ at 2.1 Å (the cut goes through a plane of Co₂O₄, and leaves it partly filled, with CoO₂)", "on_the_relaxed_bare_face": "each element's outermost atom lies at a depth of 0.0 Å for O and 0.3 Å for Co", "space_group_note": "The group is that without the spins. The cell was relaxed in a magnetic order of lower symmetry.", "hse06_gap_eV": 3.2, "r2scan_rvv10_gap_without_spin_orbit_coupling_eV": 1.04, "spin_orbit_coupling_included": false, "bare_ionisation_energy_eV": 7.34, "bare_electron_affinity_eV": 4.14}, "film": {"formula": "ZrAl3", "space_group": "I4/mmm", "lattice_lengths_A": [3.994, 3.994, 17.179], "face": "(001)", "cells_in_the_ending": 1, "outer_planes_before_relaxing": "ZrAl, Al₂ at 2.2 Å", "on_the_relaxed_bare_face": "each element's outermost atom lies at a depth of 0.0 Å for Al and 0.2 Å for Zr", "note": "The lattice lengths are the unstrained crystal's, and the bare levels the strained film's.", "bare_work_function_eV": 4.26}, "fit": "2 cells of ZrAl₃(001) on 1 of Co₃O₄(100), with [110] along [011], in 32.2 Å² and 109 atoms; the film is strained by +0.4% and +0.4% in the plane and −0.2% along its normal", "values": {"electron_barrier_eV": 1.32, "hole_barrier_eV": 1.88, "work_of_separation_J_per_m2": 4.36, "shortest_distance_across_A": 1.85, "interface_dipole_eV": -1.21}, "standard_errors": {}, "definitions": {"electron_barrier_eV": "The substrate's conduction edge less the Fermi level.", "hole_barrier_eV": "The Fermi level less the substrate's valence edge.", "work_of_separation_J_per_m2": "The energy to part the interface into two relaxed slabs, with the film still strained.", "shortest_distance_across_A": "The shortest distance between an atom of the substrate and one of the film.", "interface_dipole_eV": "How far joining raises the film's levels against the substrate's, from where a common vacuum level puts them."}, "search": ["the learned potential PET-MAD, with D3's dispersion, relaxed 32 placings of 2 pairs of endings, and has a work of separation of 4.97 J/m² for this one", "Co₃O₄ ends, before relaxing and in one cell of its face, in CoO₂, Co at 1.1 Å, Co₂O₄ at 2.1 Å (the cut goes through a plane of Co₂O₄, and leaves it partly filled, with CoO₂)", "ZrAl₃ ends, before relaxing and in one cell of its face, in ZrAl, Al₂ at 2.2 Å", "the potential has no spin, and was given Ni in place of Co", "in the search, magnetic Co₃O₄ kept its bulk's structure throughout"], "other_endings": ["in the same DFT with ZrAl₃ ending in Al₂, ZrAl at 2.2 Å, which ranks 0.93 J/m² behind: electron barrier 1.48 eV, hole barrier 1.72 eV, dipole −1.37 eV and work of separation 3.44 J/m², with a bare work function of 4.25 eV for ZrAl₃ and Al–O nearest across (its joined cell's furthest atom, of O, moved 0.22 Å; less sure, for states deep in a bare slab's gap)"], "bonding": "shortest distance across 1.85 Å (Al–O, the film's atom first); contacts within 1.17 times their covalent radii and 0.7 Å of both atoms' shortest: Al–O 3.1 per nm² at 1.85 Å, Zr–O 12.4 per nm² at 2.02–2.12 Å, Al–Co 6.2 per nm² at 2.43–2.50 Å, Zr–Co 3.1 per nm² at 2.59 Å", "magnetism": ["bulk Co₃O₄ is antiferromagnetic, with 2.5 µB on Co, which came lowest from 2 collinear starts in VASP's r²SCAN before it was relaxed, by 16 meV for each magnetic atom; longer and non-collinear orders weren't tried, and the real crystal's may differ", "in our DFT code's spheres, which differ from VASP's, its magnetic atoms nearest the interface have 2.1 µB on Co, against 2.3 µB on Co at the bare face; inside the slab they have 2.3 µB on Co", "Co₃O₄'s cells are counted as magnetic ones, and its slab's moments needn't cancel", "with spins started as in the bulk, the joined cell has −0.9 µB, and its parts −3.0"], "moments_of_the_structures_atoms_bohr_magnetons": [-0.35, 2.22, 0.23, -2.52, 0.02, 0.13, -0.05, -0.13, -0.08, -0.08, 2.31, -0.06, -0.06, 0.01, 0.0, 0.04, 0.05, -2.33, 0.05, 0.05, -0.0, -0.0, -0.05, -0.05, 2.32, -0.05, -0.05, -0.0, -0.0, 0.05, 0.05, -2.33, 0.05, 0.05, 0.0, -0.0, -0.05, -0.05, 2.33, -0.05, -0.05, -0.0, 0.0, 0.05, 0.05, -2.33, 0.05, 0.05, 0.0, 0.0, -0.05, -0.05, 2.33, -0.05, -0.05, 0.0, 0.0, 0.05, 0.05, -2.31, 0.05, 0.05, 0.0, -0.01, -0.01, -0.04, 2.31, -0.04, -0.05, -0.0, 0.66, -0.0, 0.03, -2.08, 0.03, -1.3, -0.02, 0.05, -0.05, 0.0, 0.0, -0.0, 0.0, -0.0, 0.0, -0.0, -0.0, -0.0, -0.01, -0.0, -0.0, -0.02, 0.01, 0.05, -0.05, 0.0, -0.0, -0.0, 0.0, -0.0, -0.0, -0.0, -0.0, -0.0, 0.01, -0.02, 0.0, 0.06, 0.0], "structure": {"cell_A": [[5.674, 0.0, 0.0], [0.0, 5.674, 0.0], [0.0, 0.0, 51.84]], "symbols": "O Co O Co O O Co Co O O Co O O Co Co O O Co O O Co Co O O Co O O Co Co O O Co O O Co Co O O Co O O Co Co O O Co O O Co Co O O Co O O Co Co O O Co O O Co Co O O Co O O Co Co O O Co O Co O Al Al Al Zr Al Al Zr Al Al Al Al Zr Al Al Zr Al Al Al Al Zr Al Al Zr Al Al Al Al Zr Al Al Zr Al", "substrate_atoms": 77, "positions_from_the_learned_potential_A": [[4.11, 5.67, 6.59], [2.84, 1.42, 6.69], [1.56, 2.84, 6.79], [-0.0, 5.67, 7.69], [2.84, 4.11, 8.59], [2.84, 1.56, 8.59], [1.42, 2.84, 8.7], [4.26, 2.84, 8.7], [-0.0, 1.56, 8.8], [-0.0, 4.11, 8.8], [2.84, 5.67, 9.7], [4.4, 2.84, 10.6], [1.27, 2.84, 10.6], [0.0, 4.26, 10.7], [5.67, 1.42, 10.7], [1.27, 5.67, 10.8], [4.4, 5.67, 10.8], [2.84, 2.84, 11.7], [0.0, 1.27, 12.6], [0.0, 4.4, 12.6], [4.26, 5.67, 12.71], [1.42, -0.0, 12.71], [2.84, 4.4, 12.81], [2.84, 1.27, 12.81], [0.0, 2.84, 13.71], [1.56, -0.0, 14.61], [4.11, -0.0, 14.61], [2.84, 1.42, 14.71], [2.84, 4.26, 14.71], [4.11, 2.84, 14.82], [1.56, 2.84, 14.82], [5.67, -0.0, 15.72], [2.84, 4.11, 16.62], [2.84, 1.56, 16.62], [1.42, 2.84, 16.72], [4.26, 2.84, 16.72], [0.0, 1.56, 16.82], [0.0, 4.11, 16.82], [2.84, -0.0, 17.72], [4.4, 2.84, 18.62], [1.27, 2.84, 18.62], [-0.0, 4.26, 18.72], [-0.0, 1.42, 18.72], [1.27, -0.0, 18.83], [4.4, -0.0, 18.83], [2.84, 2.84, 19.73], [0.0, 1.27, 20.63], [0.0, 4.4, 20.63], [4.26, 5.67, 20.73], [1.42, -0.0, 20.73], [2.84, 4.4, 20.83], [2.84, 1.27, 20.83], [0.0, 2.84, 21.73], [1.56, -0.0, 22.63], [4.11, 5.67, 22.63], [2.84, 1.42, 22.74], [2.84, 4.26, 22.74], [4.11, 2.84, 22.84], [1.56, 2.84, 22.84], [0.0, 0.0, 23.74], [2.84, 4.11, 24.64], [2.84, 1.56, 24.64], [1.42, 2.84, 24.74], [4.26, 2.84, 24.74], [0.0, 1.56, 24.85], [0.0, 4.11, 24.85], [2.84, 5.67, 25.75], [4.4, 2.84, 26.65], [1.27, 2.84, 26.65], [0.0, 4.26, 26.75], [-0.0, 1.42, 26.75], [1.27, 5.67, 26.85], [4.4, 5.67, 26.85], [2.84, 2.84, 27.75], [0.0, 4.4, 28.65], [1.42, 5.67, 28.75], [2.84, 1.27, 28.86], [1.94, 4.99, 45.25], [4.77, 4.99, 45.25], [0.52, 3.57, 43.16], [0.52, 0.73, 43.06], [4.77, 4.99, 41.03], [1.94, 4.99, 41.03], [0.52, 0.73, 39.02], [0.52, 3.57, 38.91], [4.78, 4.99, 36.77], [1.94, 4.99, 36.77], [0.53, 0.72, 34.61], [0.52, 3.57, 34.54], [4.75, 2.17, 32.52], [2.0, 2.16, 32.51], [0.58, 3.61, 30.48], [0.51, 0.78, 30.74], [4.77, 2.15, 45.25], [1.94, 2.15, 45.25], [3.35, 0.73, 43.16], [3.36, 3.57, 43.06], [1.94, 2.15, 41.03], [4.77, 2.15, 41.03], [3.36, 3.57, 39.02], [3.36, 0.73, 38.91], [1.94, 2.15, 36.77], [4.78, 2.15, 36.77], [3.36, 3.57, 34.69], [3.37, 0.73, 34.53], [1.98, 5.01, 32.51], [4.68, 4.99, 32.4], [3.86, 5.2, 28.82], [3.33, 2.53, 30.14]], "relaxed_positions_A": [[4.11, 5.67, 6.59], [2.84, 1.42, 6.69], [1.56, 2.84, 6.79], [0.0, 5.67, 7.69], [2.84, 4.11, 8.59], [2.84, 1.56, 8.59], [1.42, 2.84, 8.7], [4.26, 2.84, 8.7], [0.0, 1.56, 8.8], [0.0, 4.11, 8.8], [2.84, 5.67, 9.7], [4.4, 2.84, 10.6], [1.27, 2.84, 10.6], [0.0, 4.26, 10.7], [5.67, 1.42, 10.7], [1.27, 5.67, 10.8], [4.4, 5.67, 10.8], [2.84, 2.84, 11.7], [0.0, 1.27, 12.6], [0.0, 4.4, 12.6], [4.26, 5.67, 12.71], [1.42, 0.0, 12.71], [2.84, 4.4, 12.81], [2.84, 1.27, 12.81], [0.0, 2.84, 13.71], [1.56, 0.0, 14.61], [4.11, 0.0, 14.61], [2.84, 1.42, 14.71], [2.84, 4.26, 14.71], [4.11, 2.84, 14.82], [1.56, 2.84, 14.82], [5.67, 0.0, 15.72], [2.84, 4.11, 16.62], [2.84, 1.56, 16.62], [1.42, 2.84, 16.72], [4.26, 2.84, 16.72], [0.0, 1.56, 16.82], [0.0, 4.11, 16.82], [2.84, 0.0, 17.72], [4.4, 2.84, 18.62], [1.27, 2.84, 18.62], [0.0, 4.26, 18.72], [0.0, 1.42, 18.72], [1.27, 0.0, 18.83], [4.4, 0.0, 18.83], [2.84, 2.84, 19.73], [0.0, 1.27, 20.63], [0.0, 4.4, 20.63], [4.26, 5.67, 20.73], [1.42, 0.0, 20.73], [2.84, 4.4, 20.83], [2.84, 1.27, 20.83], [0.0, 2.84, 21.73], [1.56, 0.0, 22.63], [4.11, 5.67, 22.63], [2.84, 1.42, 22.74], [2.84, 4.26, 22.74], [4.11, 2.84, 22.84], [1.56, 2.84, 22.84], [-0.0, 0.02, 23.74], [2.84, 4.11, 24.64], [2.84, 1.57, 24.63], [1.42, 2.83, 24.73], [4.25, 2.84, 24.76], [-0.01, 1.58, 24.82], [-0.0, 4.11, 24.84], [2.83, 5.69, 25.71], [4.4, 2.85, 26.71], [1.31, 2.84, 26.64], [0.04, 4.23, 26.71], [0.03, 1.43, 26.83], [1.29, 5.69, 26.83], [4.41, 5.66, 26.87], [2.78, 3.09, 27.88], [0.2, 4.22, 28.58], [1.53, 5.6, 28.77], [2.96, 1.35, 29.07], [1.91, 5.01, 45.35], [4.75, 5.0, 45.35], [0.49, 3.59, 43.25], [0.49, 0.75, 43.15], [4.74, 5.01, 41.13], [1.91, 5.0, 41.13], [0.49, 0.75, 39.12], [0.49, 3.59, 39.0], [4.75, 5.0, 36.86], [1.92, 5.0, 36.86], [0.5, 0.74, 34.68], [0.49, 3.59, 34.65], [4.74, 2.18, 32.59], [1.96, 2.18, 32.58], [0.56, 3.61, 30.48], [0.49, 0.79, 30.79], [4.74, 2.17, 45.35], [1.91, 2.17, 45.35], [3.32, 0.75, 43.25], [3.33, 3.59, 43.15], [1.91, 2.17, 41.13], [4.74, 2.17, 41.13], [3.33, 3.59, 39.12], [3.33, 0.75, 39.0], [1.91, 2.17, 36.86], [4.75, 2.17, 36.86], [3.33, 3.58, 34.76], [3.34, 0.74, 34.62], [1.95, 5.01, 32.56], [4.7, 5.0, 32.51], [4.11, 5.35, 28.84], [3.36, 2.69, 30.28]], "largest_force_eV_per_A": 0.071}, "notes_on_the_results": {"warnings": ["The slab of Co₃O₄ carries a field, by which its levels are put 0.16 eV lower at the interface than in its middle. The values are less sure for that.", "Alone, the slab of Co₃O₄ has states deep in its gap, as a face that isn't fully reconstructed does. Its bare levels, the dipole and the work may therefore be far from a real surface's, and so may the line-up where the crystals hardly bond.", "The joined cell has rearranged, moving an atom of Zr in ZrAl₃ by 2.2 Å, and another search could end elsewhere.", "The crystals have begun to react or mix, and the values include that. These atoms have lost at least half of their shortest bonds to their own crystal, and are bonded to the other: 1 Zr of ZrAl₃ (from Al to O)."]}, "run_times": ["structure search with the learned potential PET-MAD and D3 (109 atoms): 160 s on 16 vCPUs (AMD EPYC).", "r²SCAN+rVV10 potentials and edges of a bulk crystal in our DFT code (14 atoms): 15 s on 16 vCPUs (AMD EPYC).", "HSE06 band edges of a bulk crystal in our DFT code (14 atoms): 31 s on 16 vCPUs (AMD EPYC).", "r²SCAN+rVV10 relaxation of a slab in our DFT code, 9 runs (32 to 109 atoms): 27 to 5,745 s each on 16 vCPUs (AMD EPYC, Intel Xeon).", "r²SCAN+rVV10 single point of a slab in our DFT code, 2 runs (109 atoms): 638 to 742 s each on 60 vCPUs (AMD EPYC, Intel Xeon).", "r²SCAN+rVV10 single point of a slab in our DFT code, 3 runs (32 to 77 atoms): 22 to 687 s each on 16 vCPUs (Intel Xeon)."]}